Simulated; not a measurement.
{"series": "Ordered monolayers: R–NH₂ → RNH₂*; bare Au(111); 3.43 molecules per nm²", "what_changes": "the tail", "about": "These values are gathered from the members' own records, and the series may have further members that aren't given here. A pair of members is compared in the methods that have both. The methods disagree on it if two put it in opposite orders, each by more than any stated margin, and it's otherwise too close to tell if one is within that margin. Signs are counted likewise. A percentage is null where the mean size is within the margin. Agreement between methods doesn't show that they're right.", "quantities": [{"quantity": "the energy of the equation, per molecule, in eV", "methods_and_checks": ["Plane-wave PAW DFT in VASP 6.6.1, at 0 K with no vibrations. rev-vdW-DF2 relaxed the structures, and r²SCAN+rVV10, optB88-vdW and BEEF-vdW are single points on those. These calculations missed our marks against measured monolayers, as their changes of work function are off by 69 to 87%, mostly too negative, and their energies are unchecked. A second, harder search of 55 random layers found a packing over 0.1 eV lower for 3 of them, by up to 0.3 eV (16%). It moved their changes of work function, which depend strongly on the packing, by about 0.14 eV (12%) on average, and by up to 1.6 eV."], "members": [{"member": "R = phenyl", "rev-vdW-DF2": -0.82, "r²SCAN+rVV10": -0.96, "optB88-vdW": -0.96, "BEEF-vdW": -0.38}, {"member": "R = 1H,1H,2H,2H-perfluorodecyl", "rev-vdW-DF2": -1.29, "r²SCAN+rVV10": -1.61, "optB88-vdW": -1.82, "BEEF-vdW": -1.08}], "agreement": {"margin": 0.1, "all methods": {"on_each_member's_sign": {"agree": 2, "disagree": 0}, "on_each_pair's_order": {"agree": 1, "disagree": 0}}, "r²SCAN+rVV10 against rev-vdW-DF2": {"on_each_member's_sign": {"agree": 2, "disagree": 0}, "on_each_pair's_order": {"agree": 1, "disagree": 0}, "mean_difference": -0.23, "mean_absolute_difference_as_percent_of_the_mean_size": 21.8, "mean_absolute_difference_in_changes_between_members_as_percent_of_their_mean_size": 38.3}, "optB88-vdW against rev-vdW-DF2": {"on_each_member's_sign": {"agree": 2, "disagree": 0}, "on_each_pair's_order": {"agree": 1, "disagree": 0}, "mean_difference": -0.335, "mean_absolute_difference_as_percent_of_the_mean_size": 31.8, "mean_absolute_difference_in_changes_between_members_as_percent_of_their_mean_size": 83.0}, "BEEF-vdW against rev-vdW-DF2": {"on_each_member's_sign": {"agree": 2, "disagree": 0}, "on_each_pair's_order": {"agree": 1, "disagree": 0}, "mean_difference": 0.325, "mean_absolute_difference_as_percent_of_the_mean_size": 30.8, "mean_absolute_difference_in_changes_between_members_as_percent_of_their_mean_size": 48.9}}}, {"quantity": "the change of work function, in eV", "methods_and_checks": ["Plane-wave PAW DFT in VASP 6.6.1, at 0 K with no vibrations. rev-vdW-DF2 relaxed the structures, and r²SCAN+rVV10, optB88-vdW and BEEF-vdW are single points on those. These calculations missed our marks against measured monolayers, as their changes of work function are off by 69 to 87%, mostly too negative, and their energies are unchecked. A second, harder search of 55 random layers found a packing over 0.1 eV lower for 3 of them, by up to 0.3 eV (16%). It moved their changes of work function, which depend strongly on the packing, by about 0.14 eV (12%) on average, and by up to 1.6 eV."], "members": [{"member": "R = phenyl", "rev-vdW-DF2": -1.53, "r²SCAN+rVV10": -1.49, "optB88-vdW": -1.53, "BEEF-vdW": -1.42}, {"member": "R = 1H,1H,2H,2H-perfluorodecyl", "rev-vdW-DF2": -0.98, "r²SCAN+rVV10": -0.94, "optB88-vdW": -0.96, "BEEF-vdW": -0.85}], "agreement": {"margin": 0.3, "all methods": {"on_each_member's_sign": {"agree": 2, "disagree": 0}, "on_each_pair's_order": {"agree": 1, "disagree": 0}}, "r²SCAN+rVV10 against rev-vdW-DF2": {"on_each_member's_sign": {"agree": 2, "disagree": 0}, "on_each_pair's_order": {"agree": 1, "disagree": 0}, "mean_difference": 0.04, "mean_absolute_difference_as_percent_of_the_mean_size": 3.2, "mean_absolute_difference_in_changes_between_members_as_percent_of_their_mean_size": 0.0}, "optB88-vdW against rev-vdW-DF2": {"on_each_member's_sign": {"agree": 2, "disagree": 0}, "on_each_pair's_order": {"agree": 1, "disagree": 0}, "mean_difference": 0.01, "mean_absolute_difference_as_percent_of_the_mean_size": 0.8, "mean_absolute_difference_in_changes_between_members_as_percent_of_their_mean_size": 3.6}, "BEEF-vdW against rev-vdW-DF2": {"on_each_member's_sign": {"agree": 2, "disagree": 0}, "on_each_pair's_order": {"agree": 1, "disagree": 0}, "mean_difference": 0.12, "mean_absolute_difference_as_percent_of_the_mean_size": 9.6, "mean_absolute_difference_in_changes_between_members_as_percent_of_their_mean_size": 3.6}}}]}